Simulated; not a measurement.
{"series": "Pairs of In on a site of Ga with a defect between the sites in wurtzite GaN, at the charge -1", "what_changes": "the partner", "about": "These values are gathered from the members' own records, and the series may have further members that aren't given here. A pair of members is compared in the methods that have both. The methods disagree on it if two put it in opposite orders, each by more than any stated margin, and it's otherwise too close to tell if one is within that margin. Signs are counted likewise. A percentage is null where the mean size is within the margin. Agreement between methods doesn't show that they're right.", "quantities": [{"quantity": "the relaxation volume with the Fermi level tied to the valence band's edge, in Å³", "methods_and_checks": ["Plane-wave PAW DFT, from supercells' stresses, with each method on its own lattice. Against measurements, and as a share of their mean size, HSE06 missed the volumes of 12 dopants in Si, Ge, GaAs and diamond by 20% on average, the pressure shifts of 16 levels in Si, Ge, GaAs and InP by 19%, and the traceless dipoles of 6 defects in Si and diamond by 26%, with every clear sign right. Most of those levels' shifts are largely the band's own. No other host was checked, and so no oxide or nitride."], "members": [{"member": "an interstitial F", "HSE06": 15.0, "DD-r²SCAN": 14.8, "r²SCAN": 15.1}, {"member": "an interstitial H", "HSE06": 11.2, "DD-r²SCAN": 11.1, "r²SCAN": 11.2}], "agreement": {"margin": 0.7, "all methods": {"on_each_member's_sign": {"agree": 2, "disagree": 0}, "on_each_pair's_order": {"agree": 1, "disagree": 0}}, "DD-r²SCAN against HSE06": {"on_each_member's_sign": {"agree": 2, "disagree": 0}, "on_each_pair's_order": {"agree": 1, "disagree": 0}, "mean_difference": -0.15, "mean_absolute_difference_as_percent_of_the_mean_size": 1.1, "mean_absolute_difference_in_changes_between_members_as_percent_of_their_mean_size": 2.6}, "r²SCAN against HSE06": {"on_each_member's_sign": {"agree": 2, "disagree": 0}, "on_each_pair's_order": {"agree": 1, "disagree": 0}, "mean_difference": 0.05, "mean_absolute_difference_as_percent_of_the_mean_size": 0.4, "mean_absolute_difference_in_changes_between_members_as_percent_of_their_mean_size": 2.6}}}]}